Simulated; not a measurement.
{"material": "R-3m RbHoS₂(0001) on P6/mmm Li₃N(10-10)", "family": "junctions of semiconductors and insulators", "design": {"substrate": "Li3N", "film": "RbHoS2", "fit": 1}, "method": "One abrupt interface between two stoichiometric slabs in vacuum, at 0 K, with the film strained to the substrate. Indices are on the axes of each space group's standard setting. Each crystal was relaxed beforehand in r²SCAN+rVV10 in VASP. The learned potential PET-MAD ranked its faces and endings, and with D3 chose the arrangement, and but for magnetic metals and some other magnets set the film's thinning and inner displacements and each slab's far face, which DFT holds as they are. r²SCAN+rVV10 in our DFT code (PAW, 480 eV, dipole correction) relaxed up to 6 Å on each side of the interface, and the same atoms of each slab alone, for up to three pairs of endings. The values are those of the pair with the highest work of separation less the cost of its two cuts, which is the potential's less what the bare slabs gain in DFT. Band edges are those of the unstrained bulk crystals in HSE06, plus any spin–orbit shift from r²SCAN in VASP, lined up by the atoms' potentials in each slab's middle, and followed to the interface along any field there.", "check_against_measurements": {"summary": "The valence offsets were compared with published measurements on 103 pairs, whatever face was measured, and the conduction offsets on 40, many of them derived from measured gaps. They were 0.91 and 0.93 eV off (root mean square). Half of the valence offsets were within 0.38 eV, but 19 missed by over 1 eV, and the worst by 3.9 eV. Sorted afterwards, those with a face that is said to be made neutral by a partly filled plane, or with a warning of a field, did no better than predicting no change, and those with a gap of over 6 eV were about 1.2 eV off. The work and the dipole are unchecked. About a fifth of the library was added after this comparison: most of its magnets, ordered alloys and semimetals, every crystal of over 24 atoms, and those with Pr, Nd or a noble gas.", "properties": {"valence offset": {"bar": "missed, with a mean error in a change of 0.92 eV, against a bar of 0.35 and 1.76 for predicting no change", "least_change_taken_as_resolved": "0.95 eV"}, "conduction offset": {"bar": "missed, with a mean error in a change of 0.70 eV, against a bar of 0.35 and 1.42 for predicting no change", "least_change_taken_as_resolved": "0.95 eV"}}}, "known_limit": "Where our DFT code holds a lanthanide's 4f shell in the core, it uses pslibrary's PAW files with an added f projector. That projector was set by agreement with VASP, so a repeat in VASP isn't wholly independent.", "warnings": ["The 4f electrons of Ho are held in the core, as for a trivalent atom, by pslibrary's PAW files with an added f projector that was set by agreement with VASP.", "Nothing tests how far the two crystals would react in time, or whether this interface could be grown. Other faces, endings or oxygen contents can give very different values."], "caution": "Some of these results are doubtful; see the notes after them.", "substrate": {"formula": "Li3N", "space_group": "P6/mmm", "lattice_lengths_A": [3.611, 3.611, 3.853], "face": "(10-10)", "cells_in_the_ending": 1, "outer_planes_before_relaxing": "Li, LiN at 1.0 Å, Li at 2.1 Å", "on_the_relaxed_bare_face": "each element's outermost atom lies at a depth of 0.0 Å for Li and 1.1 Å for N", "hse06_gap_eV": 2.01, "r2scan_rvv10_gap_without_spin_orbit_coupling_eV": 1.44, "spin_orbit_coupling_included": false, "bare_ionisation_energy_eV": 3.31, "bare_electron_affinity_eV": 1.3}, "film": {"formula": "RbHoS2", "space_group": "R-3m", "lattice_lengths_A": [4.022, 4.022, 22.815], "face": "(0001)", "cells_in_the_ending": 2, "outer_planes_before_relaxing": "Rb, S₂ at 2.3 Å", "on_the_relaxed_bare_face": "each element's outermost atom lies at a depth of 0.0 Å for Rb, 2.0 Å for S and 3.4 Å for Ho", "note": "The lattice lengths are the unstrained crystal's, and the bare levels the strained film's.", "hse06_gap_eV": 3.16, "r2scan_rvv10_gap_without_spin_orbit_coupling_eV": 2.62, "spin_orbit_coupling_included": true, "bare_ionisation_energy_eV": 2.08, "bare_electron_affinity_eV": -1.07}, "fit": "2 cells of RbHoS₂(0001) on 2 of Li₃N(10-10), with [11-20] along [0001], in 27.8 Å² and 88 atoms; the film is strained by +3.6% and −4.2% in the plane and +0.3% along its normal", "values": {"valence_offset_eV": 0.06, "conduction_offset_eV": 1.21, "work_of_separation_J_per_m2": 0.21, "shortest_distance_across_A": 2.87, "interface_dipole_eV": -1.16, "alignment": "between types I and II, as the two valence edges are nearly level"}, "standard_errors": {}, "definitions": {"valence_offset_eV": "The film's valence edge less the substrate's.", "conduction_offset_eV": "The film's conduction edge less the substrate's.", "work_of_separation_J_per_m2": "The energy to part the interface into two relaxed slabs, with the film still strained.", "shortest_distance_across_A": "The shortest distance between an atom of the substrate and one of the film.", "interface_dipole_eV": "How far joining raises the film's levels against the substrate's, from where a common vacuum level puts them."}, "search": ["the learned potential PET-MAD, with D3's dispersion, relaxed 32 placings, and has a work of separation of 0.25 J/m² for this one", "Li₃N ends, before relaxing and in one cell of its face, in Li, LiN at 1.0 Å, Li at 2.1 Å", "RbHoS₂(0001) is made neutral by a partly filled outer plane, and ends, before relaxing and in 2 cells of its face, in Rb, S₂ at 2.3 Å", "the potential has no spin, and was given Y in place of Ho"], "other_endings": [], "bonding": "shortest distance across 2.87 Å (Rb–Li, the film's atom first); contacts within 1.17 times their covalent radii and 0.7 Å of both atoms' shortest: Rb–Li 18.0 per nm² at 2.87–3.36 Å, Rb–N 7.2 per nm² at 3.34 Å", "structure": {"cell_A": [[0.0, 3.853, 0.0], [-7.221, 0.0, 0.0], [0.0, 0.0, 61.44]], "symbols": "Li Li N Li Li Li N Li Li Li N Li Li Li N Li Li Li N Li Li Li N Li Li Li N Li Li Li N Li Li Li N Li Li Li N Li Li Li N Li Li Li N Li Li Li N Li Li Li N Li Li Li N Li Li Li N Li Rb S S Ho Ho S S Rb Rb S S Ho Ho S S Rb Rb S S Ho Ho S S Rb", "substrate_atoms": 64, "positions_from_the_learned_potential_A": [[-3.61, 1.92, 6.79], [-1.8, 3.85, 7.79], [-1.81, 1.92, 7.84], [-0.0, 1.92, 8.88], [-1.81, 1.93, 9.9], [-3.61, 0.0, 10.94], [-3.61, 1.93, 10.94], [-1.81, 1.93, 11.97], [-3.61, 1.93, 13.01], [-1.81, 0.0, 14.05], [-1.81, 1.93, 14.05], [-0.0, 1.93, 15.09], [-1.81, 1.93, 16.14], [-3.61, 0.0, 17.18], [-3.61, 1.93, 17.18], [-1.81, 1.93, 18.22], [-3.61, 1.93, 19.26], [-1.81, 0.0, 20.3], [-1.81, 1.93, 20.3], [-0.0, 1.93, 21.35], [-1.81, 1.93, 22.39], [-3.61, 0.0, 23.43], [-3.61, 1.93, 23.43], [-1.81, 1.93, 24.47], [-3.61, 1.93, 25.52], [-1.81, 3.85, 26.53], [-1.82, 1.92, 26.55], [-0.0, 1.91, 27.57], [-1.83, 1.97, 28.61], [-3.63, 0.02, 29.53], [-3.62, 1.95, 29.71], [-1.61, 1.94, 30.7], [-7.22, 1.92, 6.79], [-5.41, 3.85, 7.79], [-5.42, 1.92, 7.84], [-3.61, 1.92, 8.88], [-5.42, 1.93, 9.9], [-7.22, 0.0, 10.94], [-0.0, 1.93, 10.94], [-5.42, 1.93, 11.97], [-7.22, 1.93, 13.01], [-5.42, 0.0, 14.05], [-5.42, 1.93, 14.05], [-3.61, 1.93, 15.09], [-5.42, 1.93, 16.14], [-7.22, 0.0, 17.18], [-7.22, 1.93, 17.18], [-5.42, 1.93, 18.22], [-7.22, 1.93, 19.26], [-5.42, 0.0, 20.3], [-5.42, 1.93, 20.3], [-3.61, 1.93, 21.35], [-5.42, 1.93, 22.39], [-7.22, 0.0, 23.43], [-7.22, 1.93, 23.43], [-5.42, 1.93, 24.47], [-7.22, 1.93, 25.52], [-5.42, 3.85, 26.54], [-5.41, 1.92, 26.55], [-3.62, 1.9, 27.57], [-5.41, 1.96, 28.63], [-0.01, 0.02, 29.57], [-0.01, 1.95, 29.58], [-5.64, 1.94, 30.75], [-2.93, 0.0, 54.65], [-0.64, 0.0, 52.57], [-4.22, 1.93, 52.6], [-5.5, 0.0, 51.15], [-1.84, 1.93, 51.07], [-3.12, 0.0, 49.6], [-6.69, 1.93, 49.61], [-4.37, 1.93, 47.3], [-0.76, 0.0, 47.3], [-1.94, 1.93, 44.95], [-5.55, 0.0, 44.95], [-6.78, 1.93, 43.48], [-3.17, 0.0, 43.48], [-4.39, 1.93, 42.01], [-0.78, 0.0, 42.01], [-5.57, 0.0, 39.67], [-1.96, 1.93, 39.67], [-3.23, 0.01, 37.35], [-6.86, 1.93, 37.36], [-0.84, 0.01, 35.82], [-4.5, 1.93, 35.88], [-5.73, 0.01, 34.39], [-2.09, 1.94, 34.37], [-3.46, 0.01, 32.39]], "relaxed_positions_A": [[-3.61, 1.92, 6.79], [-1.8, 3.85, 7.79], [-1.81, 1.92, 7.84], [-0.0, 1.92, 8.88], [-1.81, 1.93, 9.9], [-3.61, 0.0, 10.94], [-3.61, 1.93, 10.94], [-1.81, 1.93, 11.97], [-3.61, 1.93, 13.01], [-1.81, 0.0, 14.05], [-1.81, 1.93, 14.05], [0.0, 1.93, 15.09], [-1.81, 1.93, 16.14], [-3.61, 0.0, 17.18], [-3.61, 1.93, 17.18], [-1.81, 1.93, 18.22], [-3.61, 1.93, 19.26], [-1.81, 0.0, 20.3], [-1.81, 1.93, 20.3], [0.0, 1.93, 21.35], [-1.81, 1.93, 22.39], [-3.61, 0.0, 23.43], [-3.61, 1.93, 23.43], [-1.81, 1.93, 24.47], [-3.61, 1.93, 25.52], [-1.81, 3.85, 26.56], [-1.81, 1.93, 26.56], [0.01, 1.92, 27.59], [-1.82, 1.95, 28.64], [-3.63, 0.01, 29.58], [-3.6, 1.94, 29.73], [-1.61, 1.94, 30.75], [-7.22, 1.92, 6.79], [-5.41, 3.85, 7.79], [-5.42, 1.92, 7.84], [-3.61, 1.92, 8.88], [-5.42, 1.93, 9.9], [-7.22, 0.0, 10.94], [-0.0, 1.93, 10.94], [-5.42, 1.93, 11.97], [-7.22, 1.93, 13.01], [-5.42, 0.0, 14.05], [-5.42, 1.93, 14.05], [-3.61, 1.93, 15.09], [-5.42, 1.93, 16.14], [-7.22, 0.0, 17.18], [-7.22, 1.93, 17.18], [-5.42, 1.93, 18.22], [-7.22, 1.93, 19.26], [-5.42, 0.0, 20.3], [-5.42, 1.93, 20.3], [-3.61, 1.93, 21.35], [-5.42, 1.93, 22.39], [-7.22, 0.0, 23.43], [-7.22, 1.93, 23.43], [-5.42, 1.93, 24.47], [-7.22, 1.93, 25.52], [-5.42, 3.85, 26.56], [-5.41, 1.93, 26.56], [-3.62, 1.92, 27.59], [-5.4, 1.95, 28.68], [-0.0, 0.01, 29.64], [-0.0, 1.94, 29.62], [-5.66, 1.94, 30.82], [-2.94, 0.01, 54.66], [-0.64, 0.01, 52.58], [-4.22, 1.93, 52.61], [-5.5, 0.0, 51.16], [-1.84, 1.93, 51.08], [-3.12, 0.01, 49.61], [-6.69, 1.93, 49.62], [-4.37, 1.93, 47.31], [-0.76, 0.01, 47.31], [-1.95, 1.93, 44.96], [-5.56, 0.01, 44.96], [-6.78, 1.93, 43.49], [-3.17, 0.01, 43.49], [-4.39, 1.93, 42.02], [-0.78, 0.01, 42.02], [-5.58, 0.01, 39.68], [-1.97, 1.93, 39.68], [-3.24, 0.01, 37.34], [-6.86, 1.93, 37.35], [-0.85, 0.01, 35.85], [-4.51, 1.93, 35.9], [-5.74, 0.01, 34.41], [-2.09, 1.93, 34.41], [-3.45, 0.01, 32.45]], "largest_force_eV_per_A": 0.038}, "notes_on_the_results": {"warnings": ["Alone, the slab of RbHoS₂ has states deep in its gap, as a face that isn't fully reconstructed does. Its bare levels, the dipole and the work may therefore be far from a real surface's, and so may the line-up where the crystals hardly bond."]}, "run_times": ["structure search with the learned potential PET-MAD and D3 (88 atoms): 166 s on 16 vCPUs (AMD EPYC).", "r²SCAN+rVV10 potentials and edges of a bulk crystal in our DFT code, 2 runs (4 atoms): 4 to 5 s each on 16 vCPUs (AMD EPYC).", "HSE06 band edges of a bulk crystal in our DFT code (4 atoms): 6 s on 16 vCPUs (AMD EPYC).", "HSE06 band edges of a bulk crystal in our DFT code (4 atoms): 28 s on 16 vCPUs (Intel Xeon).", "r²SCAN+rVV10 relaxation of a slab in our DFT code, 3 runs (24 to 88 atoms): 22 to 145 s each on 16 vCPUs (AMD EPYC).", "r²SCAN+rVV10 single point of a slab in our DFT code, 3 runs (24 to 88 atoms): 12 to 103 s each on 16 vCPUs (AMD EPYC)."]}